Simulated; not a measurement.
{"formula": "FrAt2", "space_group": "C2/m", "property": "electric field gradients and quadrupole couplings", "method": {"name": "r²SCAN+rVV10", "program": "dft", "known_error": "In our tests on 74 crystals, 83 quadrupole couplings of various elements lay typically 10% from the measured ones, and within 25% four times in five, though small ones can be far off."}, "notes": ["The gradients are for atoms at rest. Vzz is the tensor's principal value of largest size. A site's number counts its element's sites in the structure's order.", "Spin–orbit coupling is left out, which can move the gradients at and beside At. In our tests it moved some heavy elements' by next to nothing, and Bi's in Bi₂Se₃ by over half.", "We haven't compared a gradient at Fr, At1 and At2 with measurement, so the known error doesn't cover it.", "The remaining notes are on the crystal's structure and ground state.", "Nearly all the compounds of At and Fr from which the hull is built are copies of like elements' compounds, so a missing competing phase is likelier than usual.", "Spin–orbit coupling, left out unless a result names it, is strong in At. In our r²SCAN tests it raised four astatides' formation energies by 0.2 eV per At atom, lowered KAtF₄'s by as much, and narrowed the astatides' gaps by up to 0.9 eV.", "The ground state's two gaps alone don't show whether spin–orbit coupling has inverted the bands.", "The gap in r²SCAN+rVV10 is typically 20 to 30% too narrow, by our tests.", "With spin–orbit coupling a gap in r²SCAN+rVV10 is usually too narrow, unless the bands are inverted, so it needn't be nearer the real one than the gap without."], "values": {"sites": {"Fr": {"Vzz_1e21_V_per_m2": 6.29, "asymmetry": 0.22}, "At1": {"Vzz_1e21_V_per_m2": 77.0, "asymmetry": 0.01, "Vzz_axis": "towards a neighbouring At"}, "At2": {"Vzz_1e21_V_per_m2": 209, "asymmetry": 0.0, "Vzz_axis": "towards a neighbouring At"}}}, "structure": {"cell": {"a": 10.141, "b": 7.327, "c": 9.897, "beta": 91.73}, "sites": [["Fr", "4i", 0.2352, 0, 0.2619], ["At", "4i", 0.1421, 0, 0.6497], ["At", "4i", 0.3883, 0, 0.889]], "relaxed_in": "r²SCAN+rVV10", "starting_structure": "a guess, made by putting other elements into another crystal's structure, with its cell estimated from like compounds, by learned potentials and a fit to DFT's volumes"}, "ground_state": {"method": "r²SCAN+rVV10", "program": "dft", "energy_above_hull_meV_per_atom": 52, "magnetic_order": "none"}, "notes_on_the_results": {"notes": ["By Löwdin's projections, At1's p orbital along the axis of Vzz holds 1.67 electrons, and the two across it 1.93 each on average; At2's p orbital along the axis of Vzz holds 1.30 electrons, and the two across it 1.95 each on average. These counts move charge from anions to cations, so they compare only between sites with like neighbours, and to about 0.03 electron. In our tests such counts followed large changes of a gradient, but not always those of about 10%.", "The remaining notes are on the crystal's structure and ground state.", "Another structure of this formula, one built by analogy with a form of CsBr₂, in space group C2/m too but with its atoms arranged differently, lies 16 meV per atom below the crystal."]}, "run_times": {"this_property": ["r²SCAN+rVV10 single point with electric field gradients (6 atoms, 100 k-points): 38 s on 4 vCPUs (Intel Xeon).", "r²SCAN+rVV10 single point (6 atoms, 100 k-points): 49 s on 4 vCPUs (Intel Xeon).", "Together these used 5.8 vCPU-minutes."]}}